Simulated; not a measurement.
{"series": "Local modes of C_Si–H_i in 3C-SiC, by charge", "what_changes": "the charge", "about": "These values are gathered from the members' own records, and the series may have further members that aren't given here. A pair of members is compared in the methods that have both. The methods disagree on it if two put it in opposite orders, each by more than any stated margin, and it's otherwise too close to tell if one is within that margin. Signs are counted likewise. A percentage is null where the mean size is within the margin. Agreement between methods doesn't show that they're right.", "quantities": [{"quantity": "the harmonic wavenumber of the highest local vibrational mode of the defect's light atoms and their neighbours, in cm⁻¹", "methods_and_checks": ["Plane-wave PAW DFT in VASP, by finite displacements, in cells of 64 to 224 sites. Each method relaxes the defect itself, on one fixed lattice. A mode counts as local only outside the host's phonon bands, so a defect with none may still vibrate faster than one whose mode lies in a gap between them. Another method's value is for the mode that is highest in r²SCAN, though it may not be that method's own highest. It's r²SCAN's value times their ratio, which may be from a smaller cell or fewer k-points. A small v is a vacancy. For modes of H, r²SCAN passed a check against 43 measured lines, mostly stretches, in Si, Ge, III–V and II–VI compounds and oxides. Taking the anharmonic fundamental where one is given, it was 3.3% off on average and 12% at worst, and its changes between defects in one host were 15% off, with the right sign in all 61 that were over 3%. Ten of those stretches have only a harmonic value, which was 5% too high on average. With the same anharmonic shifts, HSE06 was about 4% off (mostly too high), PBEsol 6% (mostly too low) and RPBE 3%."], "members": [{"member": "0", "note": "In r²SCAN it lies 196% above the host's phonon bands. The light atom with the largest share is H (93%), which is nearest to C at 1.10 Å.", "r²SCAN": 2857.0, "HSE06": 2942.0, "PBEsol": 2740.0, "RPBE": 2813.0}, {"member": "+1", "note": "In r²SCAN it lies 208% above the host's phonon bands. The light atom with the largest share is H (93%), which is nearest to C at 1.09 Å.", "r²SCAN": 2970.0, "HSE06": 3091.0, "PBEsol": 2895.0, "RPBE": 2932.0}], "agreement": {"margin": 10.0, "all methods": {"on_each_member's_sign": {"agree": 2, "disagree": 0}, "on_each_pair's_order": {"agree": 1, "disagree": 0}}, "HSE06 against r²SCAN": {"on_each_member's_sign": {"agree": 2, "disagree": 0}, "on_each_pair's_order": {"agree": 1, "disagree": 0}, "mean_difference": 103.0, "mean_absolute_difference_as_percent_of_the_mean_size": 3.5, "mean_absolute_difference_in_changes_between_members_as_percent_of_their_mean_size": 31.9}, "PBEsol against r²SCAN": {"on_each_member's_sign": {"agree": 2, "disagree": 0}, "on_each_pair's_order": {"agree": 1, "disagree": 0}, "mean_difference": -96.0, "mean_absolute_difference_as_percent_of_the_mean_size": 3.3, "mean_absolute_difference_in_changes_between_members_as_percent_of_their_mean_size": 37.2}, "RPBE against r²SCAN": {"on_each_member's_sign": {"agree": 2, "disagree": 0}, "on_each_pair's_order": {"agree": 1, "disagree": 0}, "mean_difference": -41.0, "mean_absolute_difference_as_percent_of_the_mean_size": 1.4, "mean_absolute_difference_in_changes_between_members_as_percent_of_their_mean_size": 5.3}}}]}